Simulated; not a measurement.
{"series": "Diffusion of C as an interstitial along grain boundaries of CoSi2 (fluorite)", "what_changes": "the boundary", "about": "These values are gathered from the members' own records, and the series may have further members that aren't given here. A pair of members is compared in the methods that have both. The methods disagree on it if two put it in opposite orders, each by more than any stated margin, and it's otherwise too close to tell if one is within that margin. Signs are counted likewise. A percentage is null where the mean size is within the margin. Agreement between methods doesn't show that they're right.", "quantities": [{"quantity": "migration barrier in the easiest direction, in eV", "methods_and_checks": ["r²SCAN forms and saddles in the DFT code, from a learned potential's search, with the other methods as single points on those structures, scaled to their own lattices. They're at 0 K, with one defect in a small periodic cell. Each migration barrier counts from the lowest state in its own cell, so a boundary that binds the mover can have a higher one than the crystal and still carry more. A migration barrier leaves out the cost of forming the defect. Antisites weren't sought beside a guest, while one of the host's own defects stands for any small group that was found with that atom less or more. Too few measurements could be compared to pass or fail our migration barriers in conducting compounds. The mean error of r²SCAN was 1.56 eV for 3 loosely measured activation energies of guests in films of TiN (205% of their size, with all of ours too high). Such measurements disagree widely, and a film may have open gaps between its grains. "], "members": [{"member": "Σ3 (112)[1-10] symmetric tilt boundary", "note": "In the perfect crystal its lowest form is C on Co and what that has displaced, which in r²SCAN is 0.90 eV under the lowest listed one with no antisite. For C as an interstitial, at the boundary: its lowest form also has Co of the clean cell over 0.7 Å from any site, as when the guest pushes an atom aside or takes its place.", "r²SCAN": 1.12, "PBEsol": 1.08, "RPBE": 0.95}, {"member": "Σ9 (221)[1-10] symmetric tilt boundary", "note": "At the boundary its lowest form is C on Co and what that has displaced, which in r²SCAN is 0.02 eV under the lowest listed one with no antisite. In the perfect crystal its lowest form is C on Co and what that has displaced, which in r²SCAN is 0.90 eV under the lowest listed one with no antisite. For C as an interstitial, at the boundary: its lowest form has an atom on another element's site, and might come apart. Such forms weren't sought systematically, so other cells may have one that was missed. Its routes don't pass that form, so its barriers assume equilibrium between the forms, and leaving it may take more. For C as an interstitial, at the boundary: its lowest form also has Co of the clean cell over 0.7 Å from any site, as when the guest pushes an atom aside or takes its place.", "r²SCAN": 0.75, "PBEsol": 0.81, "RPBE": 0.68}, {"member": "Σ11 (113)[1-10] symmetric tilt boundary", "note": "In the perfect crystal its lowest form is C on Co and what that has displaced, which in r²SCAN is 0.90 eV under the lowest listed one with no antisite.", "r²SCAN": 1.23, "PBEsol": 1.15, "RPBE": 0.99}, {"member": "Σ5 (310)[001] symmetric tilt boundary", "note": "In the perfect crystal its lowest form is C on Co and what that has displaced, which in r²SCAN is 0.90 eV under the lowest listed one with no antisite.", "r²SCAN": 1.66, "PBEsol": 1.6, "RPBE": 1.47}], "agreement": {"margin": 0.05, "all methods": {"on_each_member's_sign": {"agree": 4, "disagree": 0}, "on_each_pair's_order": {"agree": 5, "disagree": 0, "too_close_to_tell": 1}}, "PBEsol against r²SCAN": {"on_each_member's_sign": {"agree": 4, "disagree": 0}, "on_each_pair's_order": {"agree": 6, "disagree": 0}, "mean_difference": -0.03, "mean_absolute_difference_as_percent_of_the_mean_size": 5.0, "mean_absolute_difference_in_changes_between_members_as_percent_of_their_mean_size": 15.5}, "RPBE against r²SCAN": {"on_each_member's_sign": {"agree": 4, "disagree": 0}, "on_each_pair's_order": {"agree": 5, "disagree": 0, "too_close_to_tell": 1}, "mean_difference": -0.168, "mean_absolute_difference_as_percent_of_the_mean_size": 14.1, "mean_absolute_difference_in_changes_between_members_as_percent_of_their_mean_size": 18.7}}}, {"quantity": "segregation energy of the lowest state, in eV (negative where it's bound)", "methods_and_checks": ["r²SCAN forms and saddles in the DFT code, from a learned potential's search, with the other methods as single points on those structures, scaled to their own lattices. They're at 0 K, with one defect in a small periodic cell. Each migration barrier counts from the lowest state in its own cell, so a boundary that binds the mover can have a higher one than the crystal and still carry more. A migration barrier leaves out the cost of forming the defect. Antisites weren't sought beside a guest, while one of the host's own defects stands for any small group that was found with that atom less or more. Too few measurements could be compared to pass or fail our migration barriers in conducting compounds. The mean error of r²SCAN was 1.56 eV for 3 loosely measured activation energies of guests in films of TiN (205% of their size, with all of ours too high). Such measurements disagree widely, and a film may have open gaps between its grains. "], "members": [{"member": "Σ3 (112)[1-10] symmetric tilt boundary", "note": "In the perfect crystal its lowest form is C on Co and what that has displaced, which in r²SCAN is 0.90 eV under the lowest listed one with no antisite. For C as an interstitial, at the boundary: its lowest form also has Co of the clean cell over 0.7 Å from any site, as when the guest pushes an atom aside or takes its place. For C as an interstitial, in the perfect crystal: its lowest form has an atom on another element's site, and might come apart. Such forms weren't sought systematically, so other cells may have one that was missed. In r²SCAN, at the relaxations' settings, it lies 0.82 eV under the lowest relaxed form with none, from which its barriers would be that much lower. Its routes don't pass that form, so its barriers assume equilibrium between the forms, and leaving it may take more. For C as an interstitial, in the perfect crystal: its lowest form also has Co of the clean cell over 0.7 Å from any site, as when the guest pushes an atom aside or takes its place. ", "r²SCAN": -0.71, "PBEsol": -0.62, "RPBE": -0.75}, {"member": "Σ9 (221)[1-10] symmetric tilt boundary", "note": "At the boundary its lowest form is C on Co and what that has displaced, which in r²SCAN is 0.02 eV under the lowest listed one with no antisite. In the perfect crystal its lowest form is C on Co and what that has displaced, which in r²SCAN is 0.90 eV under the lowest listed one with no antisite. For C as an interstitial, at the boundary: its lowest form has an atom on another element's site, and might come apart. Such forms weren't sought systematically, so other cells may have one that was missed. Its routes don't pass that form, so its barriers assume equilibrium between the forms, and leaving it may take more. For C as an interstitial, at the boundary: its lowest form also has Co of the clean cell over 0.7 Å from any site, as when the guest pushes an atom aside or takes its place. For C as an interstitial, in the perfect crystal: its lowest form has an atom on another element's site, and might come apart. Such forms weren't sought systematically, so other cells may have one that was missed. In r²SCAN, at the relaxations' settings, it lies 0.82 eV under the lowest relaxed form with none, from which its barriers would be that much lower. Its routes don't pass that form, so its barriers assume equilibrium between the forms, and leaving it may take more. For C as an interstitial, in the perfect crystal: its lowest form also has Co of the clean cell over 0.7 Å from any site, as when the guest pushes an atom aside or takes its place. ", "r²SCAN": -0.49, "PBEsol": -0.49, "RPBE": -0.63}, {"member": "Σ11 (113)[1-10] symmetric tilt boundary", "note": "In the perfect crystal its lowest form is C on Co and what that has displaced, which in r²SCAN is 0.90 eV under the lowest listed one with no antisite. For C as an interstitial, in the perfect crystal: its lowest form has an atom on another element's site, and might come apart. Such forms weren't sought systematically, so other cells may have one that was missed. In r²SCAN, at the relaxations' settings, it lies 0.82 eV under the lowest relaxed form with none, from which its barriers would be that much lower. Its routes don't pass that form, so its barriers assume equilibrium between the forms, and leaving it may take more. For C as an interstitial, in the perfect crystal: its lowest form also has Co of the clean cell over 0.7 Å from any site, as when the guest pushes an atom aside or takes its place. ", "r²SCAN": -0.84, "PBEsol": -0.69, "RPBE": -0.93}, {"member": "Σ5 (310)[001] symmetric tilt boundary", "note": "In the perfect crystal its lowest form is C on Co and what that has displaced, which in r²SCAN is 0.90 eV under the lowest listed one with no antisite. For C as an interstitial, in the perfect crystal: its lowest form has an atom on another element's site, and might come apart. Such forms weren't sought systematically, so other cells may have one that was missed. In r²SCAN, at the relaxations' settings, it lies 0.82 eV under the lowest relaxed form with none, from which its barriers would be that much lower. Its routes don't pass that form, so its barriers assume equilibrium between the forms, and leaving it may take more. For C as an interstitial, in the perfect crystal: its lowest form also has Co of the clean cell over 0.7 Å from any site, as when the guest pushes an atom aside or takes its place."}]}, {"quantity": "migration barrier in the easiest direction less the perfect crystal's, in eV", "methods_and_checks": ["r²SCAN forms and saddles in the DFT code, from a learned potential's search, with the other methods as single points on those structures, scaled to their own lattices. They're at 0 K, with one defect in a small periodic cell. Each migration barrier counts from the lowest state in its own cell, so a boundary that binds the mover can have a higher one than the crystal and still carry more. A migration barrier leaves out the cost of forming the defect. Antisites weren't sought beside a guest, while one of the host's own defects stands for any small group that was found with that atom less or more. Too few measurements could be compared to pass or fail our migration barriers in conducting compounds. The mean error of r²SCAN was 1.56 eV for 3 loosely measured activation energies of guests in films of TiN (205% of their size, with all of ours too high). Such measurements disagree widely, and a film may have open gaps between its grains. "], "members": [{"member": "Σ3 (112)[1-10] symmetric tilt boundary", "note": "In the perfect crystal its lowest form is C on Co and what that has displaced, which in r²SCAN is 0.90 eV under the lowest listed one with no antisite. For C as an interstitial, at the boundary: its lowest form also has Co of the clean cell over 0.7 Å from any site, as when the guest pushes an atom aside or takes its place. For C as an interstitial, in the perfect crystal: its lowest form has an atom on another element's site, and might come apart. Such forms weren't sought systematically, so other cells may have one that was missed. In r²SCAN, at the relaxations' settings, it lies 0.82 eV under the lowest relaxed form with none, from which its barriers would be that much lower. Its routes don't pass that form, so its barriers assume equilibrium between the forms, and leaving it may take more. For C as an interstitial, in the perfect crystal: its lowest form also has Co of the clean cell over 0.7 Å from any site, as when the guest pushes an atom aside or takes its place. ", "r²SCAN": -0.4, "PBEsol": -0.46, "RPBE": -0.23}, {"member": "Σ9 (221)[1-10] symmetric tilt boundary", "note": "At the boundary its lowest form is C on Co and what that has displaced, which in r²SCAN is 0.02 eV under the lowest listed one with no antisite. In the perfect crystal its lowest form is C on Co and what that has displaced, which in r²SCAN is 0.90 eV under the lowest listed one with no antisite. For C as an interstitial, at the boundary: its lowest form has an atom on another element's site, and might come apart. Such forms weren't sought systematically, so other cells may have one that was missed. Its routes don't pass that form, so its barriers assume equilibrium between the forms, and leaving it may take more. For C as an interstitial, at the boundary: its lowest form also has Co of the clean cell over 0.7 Å from any site, as when the guest pushes an atom aside or takes its place. For C as an interstitial, in the perfect crystal: its lowest form has an atom on another element's site, and might come apart. Such forms weren't sought systematically, so other cells may have one that was missed. In r²SCAN, at the relaxations' settings, it lies 0.82 eV under the lowest relaxed form with none, from which its barriers would be that much lower. Its routes don't pass that form, so its barriers assume equilibrium between the forms, and leaving it may take more. For C as an interstitial, in the perfect crystal: its lowest form also has Co of the clean cell over 0.7 Å from any site, as when the guest pushes an atom aside or takes its place. ", "r²SCAN": -0.77, "PBEsol": -0.73, "RPBE": -0.5}, {"member": "Σ11 (113)[1-10] symmetric tilt boundary", "note": "In the perfect crystal its lowest form is C on Co and what that has displaced, which in r²SCAN is 0.90 eV under the lowest listed one with no antisite. For C as an interstitial, in the perfect crystal: its lowest form has an atom on another element's site, and might come apart. Such forms weren't sought systematically, so other cells may have one that was missed. In r²SCAN, at the relaxations' settings, it lies 0.82 eV under the lowest relaxed form with none, from which its barriers would be that much lower. Its routes don't pass that form, so its barriers assume equilibrium between the forms, and leaving it may take more. For C as an interstitial, in the perfect crystal: its lowest form also has Co of the clean cell over 0.7 Å from any site, as when the guest pushes an atom aside or takes its place. ", "r²SCAN": -0.29, "PBEsol": -0.39, "RPBE": -0.19}, {"member": "Σ5 (310)[001] symmetric tilt boundary", "note": "In the perfect crystal its lowest form is C on Co and what that has displaced, which in r²SCAN is 0.90 eV under the lowest listed one with no antisite. For C as an interstitial, in the perfect crystal: its lowest form has an atom on another element's site, and might come apart. Such forms weren't sought systematically, so other cells may have one that was missed. In r²SCAN, at the relaxations' settings, it lies 0.82 eV under the lowest relaxed form with none, from which its barriers would be that much lower. Its routes don't pass that form, so its barriers assume equilibrium between the forms, and leaving it may take more. For C as an interstitial, in the perfect crystal: its lowest form also has Co of the clean cell over 0.7 Å from any site, as when the guest pushes an atom aside or takes its place.", "r²SCAN": 0.14, "PBEsol": 0.06, "RPBE": 0.29}], "agreement": {"margin": 0.05, "all methods": {"on_each_member's_sign": {"agree": 4, "disagree": 0}, "on_each_pair's_order": {"agree": 5, "disagree": 0, "too_close_to_tell": 1}}, "PBEsol against r²SCAN": {"on_each_member's_sign": {"agree": 4, "disagree": 0}, "on_each_pair's_order": {"agree": 6, "disagree": 0}, "mean_difference": -0.05, "mean_absolute_difference_as_percent_of_the_mean_size": 17.5, "mean_absolute_difference_in_changes_between_members_as_percent_of_their_mean_size": 15.5}, "RPBE against r²SCAN": {"on_each_member's_sign": {"agree": 4, "disagree": 0}, "on_each_pair's_order": {"agree": 5, "disagree": 0, "too_close_to_tell": 1}, "mean_difference": 0.172, "mean_absolute_difference_as_percent_of_the_mean_size": 43.1, "mean_absolute_difference_in_changes_between_members_as_percent_of_their_mean_size": 18.7}}}, {"quantity": "activation energy of that mover's dilute flux in the easiest direction less the perfect crystal's, in eV (with the segregation energy counted)", "methods_and_checks": ["r²SCAN forms and saddles in the DFT code, from a learned potential's search, with the other methods as single points on those structures, scaled to their own lattices. They're at 0 K, with one defect in a small periodic cell. Each migration barrier counts from the lowest state in its own cell, so a boundary that binds the mover can have a higher one than the crystal and still carry more. A migration barrier leaves out the cost of forming the defect. Antisites weren't sought beside a guest, while one of the host's own defects stands for any small group that was found with that atom less or more. Too few measurements could be compared to pass or fail our migration barriers in conducting compounds. The mean error of r²SCAN was 1.56 eV for 3 loosely measured activation energies of guests in films of TiN (205% of their size, with all of ours too high). Such measurements disagree widely, and a film may have open gaps between its grains. "], "members": [{"member": "Σ3 (112)[1-10] symmetric tilt boundary", "note": "In the perfect crystal its lowest form is C on Co and what that has displaced, which in r²SCAN is 0.90 eV under the lowest listed one with no antisite. For C as an interstitial, at the boundary: its lowest form also has Co of the clean cell over 0.7 Å from any site, as when the guest pushes an atom aside or takes its place. For C as an interstitial, in the perfect crystal: its lowest form has an atom on another element's site, and might come apart. Such forms weren't sought systematically, so other cells may have one that was missed. In r²SCAN, at the relaxations' settings, it lies 0.82 eV under the lowest relaxed form with none, from which its barriers would be that much lower. Its routes don't pass that form, so its barriers assume equilibrium between the forms, and leaving it may take more. For C as an interstitial, in the perfect crystal: its lowest form also has Co of the clean cell over 0.7 Å from any site, as when the guest pushes an atom aside or takes its place. ", "r²SCAN": -1.11, "PBEsol": -1.08, "RPBE": -0.98}, {"member": "Σ9 (221)[1-10] symmetric tilt boundary", "note": "At the boundary its lowest form is C on Co and what that has displaced, which in r²SCAN is 0.02 eV under the lowest listed one with no antisite. In the perfect crystal its lowest form is C on Co and what that has displaced, which in r²SCAN is 0.90 eV under the lowest listed one with no antisite. For C as an interstitial, at the boundary: its lowest form has an atom on another element's site, and might come apart. Such forms weren't sought systematically, so other cells may have one that was missed. Its routes don't pass that form, so its barriers assume equilibrium between the forms, and leaving it may take more. For C as an interstitial, at the boundary: its lowest form also has Co of the clean cell over 0.7 Å from any site, as when the guest pushes an atom aside or takes its place. For C as an interstitial, in the perfect crystal: its lowest form has an atom on another element's site, and might come apart. Such forms weren't sought systematically, so other cells may have one that was missed. In r²SCAN, at the relaxations' settings, it lies 0.82 eV under the lowest relaxed form with none, from which its barriers would be that much lower. Its routes don't pass that form, so its barriers assume equilibrium between the forms, and leaving it may take more. For C as an interstitial, in the perfect crystal: its lowest form also has Co of the clean cell over 0.7 Å from any site, as when the guest pushes an atom aside or takes its place. ", "r²SCAN": -1.25, "PBEsol": -1.22, "RPBE": -1.13}, {"member": "Σ11 (113)[1-10] symmetric tilt boundary", "note": "In the perfect crystal its lowest form is C on Co and what that has displaced, which in r²SCAN is 0.90 eV under the lowest listed one with no antisite. For C as an interstitial, in the perfect crystal: its lowest form has an atom on another element's site, and might come apart. Such forms weren't sought systematically, so other cells may have one that was missed. In r²SCAN, at the relaxations' settings, it lies 0.82 eV under the lowest relaxed form with none, from which its barriers would be that much lower. Its routes don't pass that form, so its barriers assume equilibrium between the forms, and leaving it may take more. For C as an interstitial, in the perfect crystal: its lowest form also has Co of the clean cell over 0.7 Å from any site, as when the guest pushes an atom aside or takes its place. ", "r²SCAN": -1.12, "PBEsol": -1.08, "RPBE": -1.11}, {"member": "Σ5 (310)[001] symmetric tilt boundary", "note": "In the perfect crystal its lowest form is C on Co and what that has displaced, which in r²SCAN is 0.90 eV under the lowest listed one with no antisite. For C as an interstitial, in the perfect crystal: its lowest form has an atom on another element's site, and might come apart. Such forms weren't sought systematically, so other cells may have one that was missed. In r²SCAN, at the relaxations' settings, it lies 0.82 eV under the lowest relaxed form with none, from which its barriers would be that much lower. Its routes don't pass that form, so its barriers assume equilibrium between the forms, and leaving it may take more. For C as an interstitial, in the perfect crystal: its lowest form also has Co of the clean cell over 0.7 Å from any site, as when the guest pushes an atom aside or takes its place."}]}]}